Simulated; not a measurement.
{"reaction": "Pt(CH2CHCH2)2 + Si2H6 → PtH(CH2CHCH2) + CH2CHCH2SiH2SiH3", "what": "Exchange of ligands in the gas: CH2CHCH2 on Pt changes places with H on the Si of Si2H6.", "abbreviations": {"CH2CHCH2": "allyl"}, "about": "One reaction of two uncharged molecules in the gas. The first is a precursor for atomic layer or chemical vapour deposition, a fragment of one or the product of its earlier exchanges, and the other a co-reactant, etchant, by-product or radical that it may meet. Such reactions run where doses overlap, and are only analogues of those on a surface. The reaction was listed by rule, so the same pair may react faster in another way, and its molecules may never have been made. Each is taken as a monomer, though some, such as BH3 and many of Al's, dimerise. Formulas show which atoms are joined, and no multiple bonds.", "method": {"program": "PySCF 2.15.1, in Gaussian basis sets with density fitting. Elements beyond Kr have scalar-relativistic core potentials, and lighter ones no relativity.", "search": "The learned potential OrbMol-v2 searched each molecule's shapes, conformers and spins. It sought the path from random guesses with the bonds half made, and by drawing the free molecules together, and followed each saddle down on both sides. Isomers of one complex are taken to interconvert freely.", "structures": "The lowest few forms of each molecule and the lowest path's saddles were relaxed in ωB97X-D3(BJ), in def2-TZVP with def2-SVP on C and H. So were that path's intermediates, and the reactants' complex and the deepest one where the potential binds them by over 34 kJ/mol, in one whole spin. That functional also gave the harmonic vibrations (by finite differences), the dipoles, the Mayer bond orders and the Hirshfeld charges, whose free atoms are spherical, spin-restricted Hartree–Fock ones.", "energies": "Single points on those structures in def2-TZVPD, with no counterpoise correction. ωB97M-V is the main method, and each molecule has the spin that is lowest in it. Open shells are unrestricted, and so is a singlet saddle, pair's complex or molecule with a partly filled d shell, where ωB97X-D3(BJ) finds that lower. Those states were tested for stability only in that functional, from which the others start. The d⁰ molecules of Cr, Ru and Os were tested too, unless a doubt says otherwise, but are taken as open shells only where all four functionals prefer that by 8 kJ/mol or more, since exact exchange favours it. Other singlet molecules are restricted and untested. r²SCAN has no exact exchange, and usually puts barriers too low. Spin–orbit coupling is left out, but for the levels of free O, OH and halogen atoms, which are from separate first-order PBE0 runs in our DFT code.", "CCSD(T)": "On restricted Hartree–Fock orbitals with a frozen core, in def2-TZVPP, plus MP2's change on going to def2-QZVPP. It isn't extrapolated to a complete basis. Transition metals' outer s and p shells, and the d shells of Ga to Br and In to I, are correlated in these valence bases with no counterpoise correction, which overbinds their saddles and complexes (by up to 26 kJ/mol, or 39%, in a few tests in MP2).", "thermal_terms": "Ideal gases at 1 bar, of rigid rotors with unscaled harmonic vibrations, each in one conformer. The entropy of modes under about 100 cm⁻¹ is damped by Grimme's formula. All the methods share these terms.", "rates": "Transition-state theory from the free reactants over each saddle, with Eckart's tunnelling. That is in series with their meeting, as hard spheres 5 Å across, and with the products' parting, by detailed balance with such a meeting (or for a single product, with its falling apart at kT/h). They're forward rates, in the limit of high pressure, with any complex in a steady state. An error of 10 kJ/mol changes one eightfold at 300 °C. The shared entropies' error can be tenfold too, and isn't in the spread."}, "known_errors": ["Against measurements on small molecules, ωB97M-V missed three of our five marks. Its reaction enthalpies are off by 7 kJ/mol on average (8%) in 27 cases with no transition metal, which passed, and by 20 (24%) in 14 with one, which missed. Its 16 rates of abstraction are off threefold on average, which passed. Its 12 other rates are off twentyfold, and their changes between like cases by 106%, which missed. The worst are its only two of transition metals: Ti(NMe2)4 with NH3 is ten million times too slow, for no known reason, and Fe(CO)4 with H2, which changes spin, 20,000 times too fast. Its 20 activation energies are off by 7 kJ/mol (42%), which missed. In that order CCSD(T), which lacks that Ti case, is off by 6%, 16%, elevenfold, eightfold and 21%. Four more cases have no calculated rate. Nearly all the rates are of silanes and germanes, and none is of Mo, W, Ru, Rh or Ir, nor of an exchange between centres, a silylation, an addition to an oxo or a transfer of O.", "In 47 random cases with a rate, most of them small, a separate search from other random starts gave one over ten times higher in 1 (2%), by 300,000 times, and over ten times lower in 2.", "DFT refines only the potential's lowest saddle for a stage, unless that fails. "], "molecules": {"Pt(CH2CHCH2)2": {"spin": "singlet", "reacting_bonds": ["Pt–C 2.11 Å, order 0.43; summed over that group's 3 donor atoms, 1.77"], "charges_e": ["Pt +0.27"], "dipole_D": 0.32, "symmetry_number": 2}, "Si2H6": {"spin": "singlet", "reacting_bonds": ["Si–H 1.49 Å, order 0.95"], "charges_e": ["Si +0.20"], "dipole_D": 0.0, "symmetry_number": 6}, "PtH(CH2CHCH2)": {"spin": "singlet", "reacting_bonds": ["Pt–H 1.61 Å, order 0.93"], "charges_e": ["Pt +0.15"], "dipole_D": 2.9, "symmetry_number": 1}, "CH2CHCH2SiH2SiH3": {"spin": "singlet", "reacting_bonds": ["Si–C 1.89 Å, order 1.04"], "charges_e": ["Si +0.23"], "dipole_D": 0.81, "symmetry_number": 1}}, "reaction_enthalpy_at_298_K_kJ_mol": {"ωB97M-V": 105.6, "PW6B95-D3(BJ)": 107.5, "PBE0-D3(BJ)": 109.1, "r²SCAN-D4": 111.3, "CCSD(T)": 115.0, "range": "9.4 kJ/mol, 9% of their mean size", "signs": "agree"}, "of_which_zero_point_kJ_mol": -1.6, "reaction_entropy_at_298_K_J_mol_K": 54.0, "ωB97M-V_reaction_free_energy_at_1_bar_kJ_mol": {"100 °C": 85.9, "200 °C": 81.2, "300 °C": 76.5, "400 °C": 72.0}, "paths": [{"whole_spin": "singlet", "tries": 199, "path": "The lowest that one search found. A lower one may exist.", "another_search": "Those tries were in two searches, and the other's path is 1.7 powers of ten slower at 300 °C in ωB97M-V.", "stages": [{"saddle_between": "the reactants' complex and an intermediate that of the reacting bonds has only the old Pt–C and the new Pt–H, by descents in DFT", "imaginary_mode_cm-1": "86i", "enthalpy_over_the_free_reactants_at_298_K_kJ_mol": {"ωB97M-V": 18.3, "PW6B95-D3(BJ)": 19.4, "PBE0-D3(BJ)": 15.2, "r²SCAN-D4": 19.5, "range": "4.3 kJ/mol, 24% of their mean size", "signs": "agree"}, "of_which_zero_point_kJ_mol": 5.0, "entropy_at_298_K_J_mol_K": -162.3, "parting": ["Pt–C 2.13 Å, order 0.48; summed over that group's 3 donor atoms, 1.81", "Si–H 1.53 Å, order 0.79"], "forming": ["Pt–H 1.94 Å, order 0.16", "Si–C 3.38 Å, order 0.03"], "other_bonds_between_the_two": ["Pt–Si 2.89 Å, order 0.19"], "charge_on_the_first_reactants_atoms_e": 0.08, "structure_Å": "Pt 0.00 0.00 0.00; C -0.22 2.16 -0.29; H -0.89 2.31 -1.14; H 0.67 2.80 -0.28; C -0.77 1.75 0.96; H -0.26 1.99 1.89; C -1.81 0.77 0.93; H -2.58 0.86 0.16; H -2.16 0.36 1.88; C 2.00 -0.61 -0.62; H 2.80 0.13 -0.68; H 1.87 -1.24 -1.51; C 1.66 -1.15 0.66; H 2.14 -0.77 1.56; C 0.50 -1.98 0.73; H 0.14 -2.28 1.72; H 0.33 -2.72 -0.06; Si -1.41 -1.51 -2.02; H -2.14 -1.28 -3.30; H -0.36 -2.53 -2.30; H -0.73 -0.16 -1.79; Si -2.97 -2.26 -0.47; H -2.35 -2.74 0.79; H -3.73 -3.38 -1.08; H -3.94 -1.18 -0.16"}, {"saddle_between": "an intermediate that of the reacting bonds has only the old Pt–C and the new Pt–H and the products' complex, by descents on the potential, whose saddle is like this one", "imaginary_mode_cm-1": "177i", "enthalpy_over_the_free_reactants_at_298_K_kJ_mol": {"ωB97M-V": 53.2, "PW6B95-D3(BJ)": 53.1, "PBE0-D3(BJ)": 47.7, "r²SCAN-D4": 49.6, "range": "5.5 kJ/mol, 11% of their mean size", "signs": "agree"}, "of_which_zero_point_kJ_mol": 4.3, "entropy_at_298_K_J_mol_K": -153.5, "parting": ["Pt–C 2.22 Å, order 0.39", "Si–H 2.83 Å, order 0.02"], "forming": ["Pt–H 1.59 Å, order 0.89", "Si–C 2.18 Å, order 0.62"], "other_bonds_between_the_two": ["Pt–Si 2.39 Å, order 0.58"], "charge_on_the_first_reactants_atoms_e": 0.17, "structure_Å": "Pt 0.00 0.00 0.00; C 2.20 -3.50 1.77; H 1.96 -4.33 2.43; H 3.11 -3.58 1.17; C 1.41 -2.42 1.70; H 0.50 -2.38 2.30; C 1.66 -1.23 0.83; H 1.55 -0.32 1.46; H 2.67 -1.19 0.42; C 0.99 1.43 -1.49; H 1.97 1.88 -1.32; H 0.88 0.84 -2.41; C -0.14 1.98 -0.87; H 0.03 2.76 -0.12; C -1.41 1.32 -0.87; H -1.76 0.83 -1.79; H -2.21 1.74 -0.26; Si 0.76 -2.04 -0.99; H 0.68 -1.46 -2.36; H 1.98 -2.88 -1.08; H -1.04 -0.86 0.84; Si -1.09 -3.38 -0.60; H -0.93 -4.72 -1.24; H -2.29 -2.73 -1.19; H -1.33 -3.59 0.85"}], "lowest_complexes_found": [{"what": "the products' complex", "enthalpy_over_the_free_reactants_at_298_K_kJ_mol": {"ωB97M-V": -102.7, "PW6B95-D3(BJ)": -89.2, "PBE0-D3(BJ)": -96.5, "r²SCAN-D4": -94.7, "range": "13.5 kJ/mol, 14% of their mean size", "signs": "agree"}, "entropy_at_298_K_J_mol_K": -145.4, "parting": ["Pt–C 3.48 Å, order 0.00", "Si–H 1.97 Å, order 0.27"], "forming": ["Pt–H 1.61 Å, order 0.63", "Si–C 1.89 Å, order 1.02"], "other_bonds_between_the_two": ["Pt–Si 2.36 Å, order 0.78", "Pt–Si 2.35 Å, order 0.76", "C–Si 2.95 Å, order 0.17"], "charge_on_the_first_reactants_atoms_e": 0.12}, {"what": "the reactants' complex", "enthalpy_over_the_free_reactants_at_298_K_kJ_mol": {"ωB97M-V": -46.1, "PW6B95-D3(BJ)": -38.2, "PBE0-D3(BJ)": -41.1, "r²SCAN-D4": -43.9, "range": "7.9 kJ/mol, 19% of their mean size", "signs": "agree"}, "entropy_at_298_K_J_mol_K": -147.7, "parting": ["Pt–C 2.20 Å, order 0.54; summed over that group's 3 donor atoms, 1.38", "Si–H 1.49 Å, order 0.93"], "forming": ["Pt–H 3.02 Å, order 0.00", "Si–C 2.88 Å, order 0.17"], "other_bonds_between_the_two": ["Pt–Si 2.33 Å, order 0.79", "Pt–Si 2.33 Å, order 0.80"], "charge_on_the_first_reactants_atoms_e": 0.16}, {"what": "an intermediate that of the reacting bonds has only the old Pt–C and the new Pt–H", "enthalpy_over_the_free_reactants_at_298_K_kJ_mol": {"ωB97M-V": -18.7, "PW6B95-D3(BJ)": -11.6, "PBE0-D3(BJ)": -25.6, "r²SCAN-D4": -30.2, "range": "18.6 kJ/mol, 86% of their mean size", "signs": "agree"}, "entropy_at_298_K_J_mol_K": -151.9, "parting": ["Pt–C 2.17 Å, order 0.67; summed over that group's 3 donor atoms, 1.52", "Si–H 2.49 Å, order 0.13"], "forming": ["Pt–H 1.58 Å, order 0.79", "Si–C 3.18 Å, order 0.03"], "other_bonds_between_the_two": ["Pt–Si 2.33 Å, order 0.83"], "charge_on_the_first_reactants_atoms_e": 0.22}]}], "rates": {"°C": [100, 200, 300, 400], "log10_rate_constant_cm3_per_molecule_and_s": {"ωB97M-V": [-22.1, -20.3, -19.2, -18.5], "PW6B95-D3(BJ)": [-22.2, -20.3, -19.2, -18.5], "PBE0-D3(BJ)": [-22.1, -19.8, -18.7, -18.0], "r²SCAN-D4": [-22.4, -20.0, -18.9, -18.2], "range": [0.3, 0.5, 0.5, 0.5]}, "ωB97M-V_log10_chance_per_collision": [-12.6, -10.9, -9.8, -9.1], "ωB97M-V_limited_at_300_°C_by": "a saddle", "ωB97M-V_tunnelling_factor_at_the_highest_saddle": [1.0, 1.0, 1.0, 1.0]}, "doubts": ["Some of these results are doubtful; see the notes after them."], "notes_on_the_results": {"doubts": ["DFT didn't confirm the potential's lowest saddle for a stage of the singlet path, so the one given is from its next, which was up to 39 kJ/mol higher."]}, "run_times": ["search over shapes, conformers and spins, with the learned potential OrbMol-v2, 4 runs (8 to 17 atoms): 16 to 99 s each on 4 vCPUs (AMD EPYC, Intel Xeon).", "ωB97X-D3(BJ) relaxations and vibrations, and single points in four functionals, in PySCF, 3 runs (10 to 17 atoms): 183 to 759 s each on 8 vCPUs (AMD EPYC).", "ωB97X-D3(BJ) relaxations and vibrations, and single points in four functionals, in PySCF (8 atoms): 60 s on 4 vCPUs (AMD EPYC).", "search for a reaction's path, with the learned potential OrbMol-v2, 2 runs (25 atoms): 1,501 to 1,706 s each on 16 vCPUs (AMD EPYC).", "ωB97X-D3(BJ) saddle search and vibrations, and single points in four functionals, in PySCF, 4 runs (25 atoms): 4,119 to 14,233 s each on 8 vCPUs (AMD EPYC, Intel Xeon).", "ωB97X-D3(BJ) relaxation of a complex, its vibrations, and single points in four functionals, in PySCF, 6 runs (25 atoms): 2,255 to 3,456 s each on 8 vCPUs (AMD EPYC, Intel Xeon).", "CCSD(T) in a triple-zeta basis, and MP2 in that and a quadruple-zeta one, in PySCF (17 atoms): 2,247 s on 32 vCPUs (Intel Xeon).", "CCSD(T) in a triple-zeta basis, and MP2 in that and a quadruple-zeta one, in PySCF (8 atoms): 59 s on 4 vCPUs (AMD EPYC).", "CCSD(T) in a triple-zeta basis, and MP2 in that and a quadruple-zeta one, in PySCF (10 atoms): 415 s on 8 vCPUs (AMD EPYC).", "CCSD(T) in a triple-zeta basis, and MP2 in that and a quadruple-zeta one, in PySCF (15 atoms): 552 s on 16 vCPUs (Intel Xeon)."]}